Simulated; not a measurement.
{"material": "C2/c CaGa₄O₇(20-1) on P-3m1 BaMg₂P₂(0001)", "family": "junctions of semiconductors and insulators", "design": {"substrate": "BaMg2P2", "film": "CaGa4O7", "fit": 1}, "method": "One abrupt interface between two stoichiometric slabs in vacuum, at 0 K, with the film strained to the substrate. Indices are on the axes of each space group's standard setting. Each crystal was relaxed beforehand in r²SCAN+rVV10 in VASP. The learned potential PET-MAD ranked its faces and endings, and with D3 chose the arrangement, and but for magnetic metals and some other magnets set the film's thinning and inner displacements and each slab's far face, which DFT holds as they are. r²SCAN+rVV10 in our DFT code (PAW, 480 eV, dipole correction) relaxed up to 6 Å on each side of the interface, and the same atoms of each slab alone, for up to three pairs of endings. The values are those of the pair with the highest work of separation less the cost of its two cuts, which is the potential's less what the bare slabs gain in DFT. Band edges are those of the unstrained bulk crystals in HSE06, plus any spin–orbit shift from r²SCAN in VASP, lined up by the atoms' potentials in each slab's middle, and followed to the interface along any field there.", "check_against_measurements": {"summary": "The valence offsets were compared with published measurements on 103 pairs, whatever face was measured, and the conduction offsets on 40, many of them derived from measured gaps. They were 0.91 and 0.93 eV off (root mean square). Half of the valence offsets were within 0.38 eV, but 19 missed by over 1 eV, and the worst by 3.9 eV. Sorted afterwards, those with a face that is said to be made neutral by a partly filled plane, or with a warning of a field, did no better than predicting no change, and those with a gap of over 6 eV were about 1.2 eV off. The work and the dipole are unchecked. About a fifth of the library was added after this comparison: most of its magnets, ordered alloys and semimetals, every crystal of over 24 atoms, and those with Pr, Nd or a noble gas.", "properties": {"valence offset": {"bar": "missed, with a mean error in a change of 0.92 eV, against a bar of 0.35 and 1.76 for predicting no change", "least_change_taken_as_resolved": "0.95 eV"}, "conduction offset": {"bar": "missed, with a mean error in a change of 0.70 eV, against a bar of 0.35 and 1.42 for predicting no change", "least_change_taken_as_resolved": "0.95 eV"}}}, "warnings": ["Nothing tests how far the two crystals would react in time, or whether this interface could be grown. Other faces, endings or oxygen contents can give very different values."], "caution": "Some of these results are doubtful; see the notes after them.", "substrate": {"formula": "BaMg2P2", "space_group": "P-3m1", "lattice_lengths_A": [4.35, 4.35, 7.578], "face": "(0001)", "cells_in_the_ending": 1, "outer_planes_before_relaxing": "Mg, P at 0.8 Å, Ba at 2.9 Å", "on_the_relaxed_bare_face": "each element's outermost atom lies at a depth of 0.0 Å for Mg, 0.6 Å for P and 2.7 Å for Ba", "hse06_gap_eV": 1.76, "r2scan_rvv10_gap_without_spin_orbit_coupling_eV": 1.44, "spin_orbit_coupling_included": true, "bare_ionisation_energy_eV": 4.39, "bare_electron_affinity_eV": 2.63}, "film": {"formula": "CaGa4O7", "space_group": "C2/c", "lattice_lengths_A": [13.099, 9.117, 5.619], "face": "(20-1)", "cells_in_the_ending": 1, "outer_planes_before_relaxing": "Ga₂, O₂ at 0.6 Å, CaO₂ at 1.1 Å, O₂ at 1.6 Å (the cut goes through a plane of Ga₄, and leaves it partly filled, with Ga₂)", "on_the_relaxed_bare_face": "each element's outermost atom lies at a depth of 0.0 Å for O, 0.4 Å for Ca and 0.4 Å for Ga", "note": "The lattice lengths are the unstrained crystal's, and the bare levels the strained film's.", "hse06_gap_eV": 4.48, "r2scan_rvv10_gap_without_spin_orbit_coupling_eV": 3.27, "spin_orbit_coupling_included": true, "bare_ionisation_energy_eV": 7.35, "bare_electron_affinity_eV": 2.87}, "fit": "1 cell of CaGa₄O₇(20-1) on 4 of BaMg₂P₂(0001), with [1-12] along [11-20], in 65.6 Å² and 156 atoms; the film is strained by +1.1% and −4.6% in the plane and +1.8% along its normal", "values": {"valence_offset_eV": -3.17, "conduction_offset_eV": -0.44, "work_of_separation_J_per_m2": 1.8, "shortest_distance_across_A": 1.95, "interface_dipole_eV": -0.2, "alignment": "staggered (type II), with the lower conduction edge in CaGa₄O₇ and the higher valence edge in BaMg₂P₂"}, "standard_errors": {}, "definitions": {"valence_offset_eV": "The film's valence edge less the substrate's.", "conduction_offset_eV": "The film's conduction edge less the substrate's.", "work_of_separation_J_per_m2": "The energy to part the interface into two relaxed slabs, with the film still strained.", "shortest_distance_across_A": "The shortest distance between an atom of the substrate and one of the film.", "interface_dipole_eV": "How far joining raises the film's levels against the substrate's, from where a common vacuum level puts them."}, "search": ["the learned potential PET-MAD, with D3's dispersion, relaxed 32 placings, and has a work of separation of 1.82 J/m² for this one", "BaMg₂P₂ ends, before relaxing and in one cell of its face, in Mg, P at 0.8 Å, Ba at 2.9 Å", "CaGa₄O₇ ends, before relaxing and in one cell of its face, in Ga₂, O₂ at 0.6 Å, CaO₂ at 1.1 Å, O₂ at 1.6 Å (the cut goes through a plane of Ga₄, and leaves it partly filled, with Ga₂)"], "other_endings": [], "bonding": "shortest distance across 1.95 Å (O–Mg, the film's atom first); contacts within 1.17 times their covalent radii and 0.7 Å of both atoms' shortest: O–Mg 9.2 per nm² at 1.95–2.27 Å, Ga–P 3.1 per nm² at 2.22–2.25 Å, Ca–P 1.5 per nm² at 2.92 Å", "structure": {"cell_A": [[8.7, 0.0, 0.0], [-4.35, 7.534, 0.0], [0.0, 0.0, 56.0]], "symbols": "Mg P Ba P Mg Mg P Ba P Mg Mg P Ba P Mg Mg P Ba P Mg Mg P Ba P Mg Mg P Ba P Mg Mg P Ba P Mg Mg P Ba P Mg Mg P Ba P Mg Mg P Ba P Mg Mg P Ba P Mg Mg P Ba P Mg Ga Ga O O O Ca O O O O Ga Ga Ga Ga O O O Ca O O O O Ga Ga Ga Ga O O O Ca O O O O Ga Ga Ga Ga O O O Ca O O O O Ga Ga Ga Ga O O O Ca O O O O Ga Ga Ga Ga O O O Ca O O O O Ga Ga Ga Ga O O O Ca O O O O Ga Ga Ga Ga O O O Ca O O O O Ga Ga", "substrate_atoms": 60, "positions_from_the_learned_potential_A": [[2.17, 1.26, 7.17], [-0.0, 2.51, 7.72], [0.0, 0.0, 9.9], [2.17, 1.26, 11.99], [-0.0, 2.51, 12.75], [2.17, 1.26, 14.6], [-0.0, 2.51, 15.36], [0.0, 0.0, 17.46], [2.17, 1.26, 19.57], [-0.0, 2.51, 20.32], [2.17, 1.26, 22.18], [-0.0, 2.51, 22.94], [-4.32, 7.52, 24.99], [2.12, 1.37, 27.01], [1.03, 2.92, 28.82], [-0.01, 5.02, 7.17], [-2.18, 6.28, 7.72], [-2.17, 3.77, 9.9], [-0.0, 5.02, 11.99], [-2.17, 6.28, 12.75], [-0.0, 5.02, 14.6], [-2.17, 6.28, 15.36], [6.52, 3.77, 17.46], [-0.0, 5.02, 19.57], [-2.17, 6.28, 20.32], [-0.0, 5.02, 22.18], [-2.17, 6.28, 22.94], [-2.14, 3.79, 25.16], [0.26, 4.93, 27.13], [-3.5, 7.37, 28.42], [6.52, 1.26, 7.17], [4.35, 2.51, 7.72], [4.35, 0.0, 9.9], [6.52, 1.26, 11.99], [4.35, 2.51, 12.75], [6.52, 1.26, 14.6], [4.35, 2.51, 15.36], [4.35, 0.0, 17.46], [6.52, 1.26, 19.57], [4.35, 2.51, 20.32], [6.52, 1.26, 22.18], [4.35, 2.51, 22.94], [-0.08, 7.47, 25.06], [6.46, 1.12, 26.91], [4.24, 2.23, 27.84], [4.34, 5.02, 7.17], [2.17, 6.28, 7.72], [2.18, 3.77, 9.9], [4.35, 5.02, 11.99], [2.17, 6.28, 12.75], [4.35, 5.02, 14.6], [2.17, 6.28, 15.36], [2.17, 3.77, 17.46], [4.35, 5.02, 19.57], [2.17, 6.28, 20.32], [4.35, 5.02, 22.18], [2.17, 6.28, 22.94], [2.22, 3.79, 25.04], [4.37, 5.05, 27.23], [2.26, 6.23, 28.14], [-0.05, 6.29, 47.77], [4.67, 1.59, 47.81], [4.29, 0.15, 48.83], [6.39, 1.66, 47.34], [3.37, 2.52, 47.1], [3.33, 7.11, 46.87], [1.44, 5.55, 47.06], [-1.15, 5.45, 46.64], [1.11, 0.19, 46.36], [4.49, 5.24, 46.38], [-2.7, 6.11, 45.8], [0.48, 4.66, 45.71], [3.83, 3.69, 45.81], [6.81, 2.28, 45.64], [-0.27, 3.05, 45.43], [7.16, 0.61, 44.93], [5.29, 2.97, 44.79], [1.36, 1.56, 44.68], [2.3, 3.79, 44.76], [0.6, 5.73, 44.18], [-2.34, 5.97, 44.0], [3.43, 0.9, 43.8], [-0.77, 6.67, 43.35], [2.01, 4.89, 43.29], [4.66, 2.09, 43.27], [7.43, 0.28, 43.18], [3.22, 6.07, 42.73], [0.35, 0.92, 42.6], [6.04, 1.23, 42.37], [5.3, 5.36, 42.09], [4.13, 3.4, 42.1], [1.34, 3.97, 41.82], [-0.49, 6.34, 41.57], [-1.76, 3.88, 41.39], [-0.17, 4.63, 40.94], [2.78, 3.21, 40.89], [6.48, 2.23, 40.86], [0.73, 0.81, 40.82], [2.31, 1.56, 40.37], [-3.3, 6.63, 40.18], [-0.78, 1.47, 39.93], [3.96, 0.08, 39.67], [5.13, 2.04, 39.66], [3.22, 4.21, 39.38], [0.25, 4.53, 39.16], [1.7, 6.9, 38.95], [1.86, 5.16, 38.5], [4.62, 3.34, 38.48], [7.24, 0.61, 38.42], [-3.06, 6.32, 38.4], [5.8, 4.57, 37.95], [-1.45, 6.94, 37.74], [4.28, 7.26, 37.51], [-0.8, 3.86, 37.23], [6.73, 1.9, 37.24], [3.94, 2.47, 36.97], [2.1, 4.84, 36.72], [0.84, 2.38, 36.53], [2.43, 3.13, 36.08], [5.37, 1.71, 36.04], [0.38, 0.73, 36.01], [-1.02, 6.84, 35.96], [4.91, 0.06, 35.51], [-0.71, 5.14, 35.33], [-2.54, 7.5, 35.08], [2.2, 6.11, 34.81], [7.72, 0.54, 34.8], [5.82, 2.72, 34.54], [2.82, 3.07, 34.31], [4.3, 5.46, 34.17], [4.44, 3.71, 33.78], [7.2, 1.84, 33.64], [-3.2, 6.64, 33.57], [-0.44, 4.81, 33.55], [-0.3, 3.06, 33.11], [1.19, 5.41, 32.86], [-1.82, 5.74, 32.67], [1.78, 2.42, 32.38], [0.68, 0.26, 32.2], [6.54, 1.03, 32.06], [4.63, 3.42, 32.01], [3.41, 0.89, 31.88], [4.94, 1.71, 31.4], [7.95, 0.28, 31.07], [-1.39, 6.83, 31.22], [1.51, 5.31, 31.05], [2.96, 6.27, 30.26], [1.86, 3.64, 30.42], [0.08, 6.17, 30.26], [4.82, 4.53, 30.08], [-2.46, 6.4, 29.76], [-0.22, 1.26, 29.57], [5.1, 2.05, 29.61], [-1.56, 3.79, 29.64], [6.89, 2.17, 28.86], [-1.05, 5.38, 28.87]], "relaxed_positions_A": [[2.17, 1.26, 7.17], [-0.0, 2.51, 7.72], [0.0, 0.0, 9.9], [2.17, 1.26, 11.99], [0.0, 2.51, 12.75], [2.17, 1.26, 14.6], [0.0, 2.51, 15.36], [0.0, 0.0, 17.46], [2.17, 1.26, 19.57], [0.0, 2.51, 20.32], [2.17, 1.26, 22.18], [0.0, 2.51, 22.94], [-4.33, 7.52, 24.98], [2.11, 1.37, 27.02], [1.03, 2.92, 28.81], [-0.01, 5.02, 7.17], [-2.18, 6.28, 7.72], [-2.17, 3.77, 9.9], [0.0, 5.02, 11.99], [-2.17, 6.28, 12.75], [0.0, 5.02, 14.6], [-2.17, 6.28, 15.36], [6.52, 3.77, 17.46], [0.0, 5.02, 19.57], [-2.17, 6.28, 20.32], [0.0, 5.02, 22.18], [-2.17, 6.28, 22.94], [-2.14, 3.79, 25.15], [0.26, 4.95, 27.14], [-3.5, 7.36, 28.42], [6.52, 1.26, 7.17], [4.35, 2.51, 7.72], [4.35, 0.0, 9.9], [6.52, 1.26, 11.99], [4.35, 2.51, 12.75], [6.52, 1.26, 14.6], [4.35, 2.51, 15.36], [4.35, 0.0, 17.46], [6.52, 1.26, 19.57], [4.35, 2.51, 20.32], [6.52, 1.26, 22.18], [4.35, 2.51, 22.94], [-0.08, 7.48, 25.04], [6.45, 1.12, 26.94], [4.23, 2.23, 27.86], [4.34, 5.02, 7.17], [2.17, 6.28, 7.72], [2.18, 3.77, 9.9], [4.35, 5.02, 11.99], [2.17, 6.28, 12.75], [4.35, 5.02, 14.6], [2.17, 6.28, 15.36], [2.17, 3.77, 17.46], [4.35, 5.02, 19.57], [2.17, 6.28, 20.32], [4.35, 5.02, 22.18], [2.17, 6.28, 22.94], [2.23, 3.79, 25.03], [4.36, 5.04, 27.26], [2.25, 6.24, 28.14], [-0.06, 6.29, 47.78], [4.65, 1.58, 47.82], [4.28, 0.14, 48.84], [6.37, 1.66, 47.34], [3.36, 2.51, 47.11], [3.31, 7.11, 46.88], [1.42, 5.55, 47.07], [-1.17, 5.45, 46.65], [1.09, 0.19, 46.36], [4.47, 5.23, 46.39], [-2.72, 6.11, 45.81], [0.46, 4.65, 45.72], [3.82, 3.69, 45.82], [6.8, 2.28, 45.64], [-0.28, 3.04, 45.44], [7.14, 0.61, 44.94], [5.27, 2.96, 44.8], [1.34, 1.56, 44.69], [2.29, 3.79, 44.77], [0.58, 5.72, 44.19], [-2.36, 5.97, 44.01], [3.42, 0.89, 43.81], [-0.79, 6.66, 43.36], [1.99, 4.88, 43.3], [4.64, 2.09, 43.28], [7.42, 0.28, 43.19], [3.2, 6.07, 42.74], [0.33, 0.92, 42.61], [6.02, 1.22, 42.38], [5.29, 5.36, 42.1], [4.11, 3.4, 42.1], [1.32, 3.97, 41.83], [-0.51, 6.33, 41.58], [-1.77, 3.88, 41.4], [-0.19, 4.63, 40.94], [2.76, 3.2, 40.9], [6.46, 2.23, 40.87], [0.71, 0.8, 40.83], [2.3, 1.56, 40.37], [-3.32, 6.63, 40.19], [-0.8, 1.46, 39.94], [3.94, 0.07, 39.67], [5.11, 2.04, 39.67], [3.2, 4.21, 39.39], [0.23, 4.53, 39.16], [1.68, 6.9, 38.96], [1.85, 5.16, 38.51], [4.6, 3.33, 38.48], [7.22, 0.6, 38.43], [-3.08, 6.31, 38.4], [5.79, 4.57, 37.95], [-1.46, 6.94, 37.75], [4.27, 7.26, 37.52], [-0.82, 3.86, 37.24], [6.71, 1.9, 37.25], [3.92, 2.47, 36.98], [2.09, 4.84, 36.73], [0.82, 2.38, 36.54], [2.41, 3.13, 36.09], [5.36, 1.7, 36.04], [0.36, 0.73, 36.01], [-1.04, 6.84, 35.97], [4.89, 0.06, 35.52], [-0.72, 5.13, 35.33], [-2.55, 7.5, 35.08], [2.19, 6.11, 34.82], [7.71, 0.54, 34.81], [5.81, 2.72, 34.56], [2.8, 3.07, 34.33], [4.29, 5.46, 34.2], [4.43, 3.71, 33.79], [7.18, 1.83, 33.64], [-3.22, 6.65, 33.58], [-0.45, 4.81, 33.55], [-0.3, 3.05, 33.15], [1.18, 5.4, 32.87], [-1.84, 5.74, 32.68], [1.77, 2.42, 32.37], [0.65, 0.27, 32.23], [6.52, 1.02, 32.07], [4.61, 3.41, 32.03], [3.39, 0.89, 31.9], [4.91, 1.71, 31.39], [7.94, 0.28, 31.07], [-1.4, 6.83, 31.23], [1.51, 5.31, 31.06], [2.97, 6.26, 30.3], [1.84, 3.63, 30.44], [0.08, 6.17, 30.28], [4.83, 4.53, 30.1], [-2.47, 6.41, 29.78], [-0.23, 1.26, 29.58], [5.1, 2.07, 29.62], [-1.57, 3.8, 29.67], [6.89, 2.18, 28.87], [-1.04, 5.38, 28.89]], "largest_force_eV_per_A": 0.065}, "notes_on_the_results": {"warnings": ["In the slab of CaGa₄O₇, the elements' potentials have shifted from the bulk's by amounts that differ by 0.25 eV, and their mean places its edges.", "CaGa₄O₇'s bare levels, and so the dipole, are those of its partly filled plane, and may be far from a real surface's. So may the line-up, where the crystals hardly bond.", "The joined cell has rearranged, moving an atom of Mg in BaMg₂P₂ by 1.8 Å, and another search could end elsewhere.", "Alone, the slab of CaGa₄O₇ has rearranged, moving an atom of Ga by 2.3 Å. Its bare levels are that slab's, and the work is measured against it."]}, "run_times": ["structure search with the learned potential PET-MAD and D3 (156 atoms): 359 s on 16 vCPUs (AMD EPYC).", "r²SCAN+rVV10 potentials and edges of a bulk crystal in our DFT code, 2 runs (5 to 24 atoms): 4 to 10 s each on 16 vCPUs (AMD EPYC).", "HSE06 band edges of a bulk crystal in our DFT code (5 atoms): 8 s on 16 vCPUs (AMD EPYC).", "HSE06 band edges of a bulk crystal in our DFT code (24 atoms): 11 s on 60 vCPUs (AMD EPYC).", "r²SCAN+rVV10 relaxation of a slab in our DFT code, 3 runs (60 to 156 atoms): 68 to 659 s each on 16 vCPUs (Intel Xeon).", "r²SCAN+rVV10 single point of a slab in our DFT code, 3 runs (60 to 156 atoms): 82 to 368 s each on 16 vCPUs (Intel Xeon)."]}